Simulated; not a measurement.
{"material": "P4/mmm NbIr(101) on Cm AlGa₃N₄(010) [wurtzite (11-20)]", "family": "metals on semiconductors and insulators", "design": {"substrate": "AlGa3N4", "film": "NbIr", "fit": 1}, "method": "One abrupt interface between two stoichiometric slabs in vacuum, at 0 K, with the film strained to the substrate. Indices are on the axes of each space group's standard setting. Each crystal was relaxed beforehand in r²SCAN+rVV10 in VASP. The learned potential PET-MAD ranked its faces and endings, and with D3 chose the arrangement, and but for magnetic metals and some other magnets set the film's thinning and inner displacements and each slab's far face, which DFT holds as they are. r²SCAN+rVV10 in our DFT code (PAW, 480 eV, dipole correction) relaxed up to 6 Å on each side of the interface, and the same atoms of each slab alone, for up to three pairs of endings. The values are those of the pair with the highest work of separation less the cost of its two cuts, which is the potential's less what the bare slabs gain in DFT. Band edges are those of the unstrained bulk crystals in HSE06, plus any spin–orbit shift from r²SCAN in VASP, lined up by the atoms' potentials in each slab's middle, and followed to the interface along any field there.", "check_against_measurements": {"summary": "The barriers were compared with published measurements on 249 pairs, whatever face was measured and with a pair's two barriers related by its measured gap, and were 0.45 eV off for electrons and 0.53 for holes (root mean square), with the largest misses on wide gaps. Their differences between two substrates under one metal beat predicting none, though for electrons only narrowly without the gaps of over 5 eV, but those between two metals on one substrate didn't: they were 0.44 eV off against 0.38, though 70% of those measured at 0.2 eV or more had the right sign. The works were compared with those of 62 pairs, mostly from liquid drops on ceramics or glass and then raised by 28% (the median by which the solid metals' calculated surface energies exceed their liquids' measured surface tensions), and were 0.76 J/m² too high on average, most of all on nitrides, SiC and diamond, and their differences were worse than predicting none (1.04 against 0.54 J/m²). The dipole is unchecked. Where two metals' barriers were calculated to differ by 0.65 eV or more, the measured difference was typically a third of that, so a ranking of metals is the calculation's, and may not hold in real contacts. The 25 electron barriers that were calculated at 0.6 eV or less, with 1.5 eV or more for holes, were 0.5 eV too low on average. About a fifth of the library was added after this comparison: most of its magnets, ordered alloys and semimetals, every crystal of over 24 atoms, and those with Pr, Nd or a noble gas. Eleven electron barriers with those metals, seven of them Cr's, were then 0.77 eV off, or 0.43 without Cr on BN, which was 2.2 eV too low. Three more were stopped unfinished.", "properties": {"electron barrier": {"bar": "missed, with an error in a change of substrate of 0.63 eV, against a bar of 0.40 and 1.31 for predicting no change", "least_change_taken_as_resolved": "0.65 eV"}, "hole barrier": {"bar": "missed, with an error in a change of substrate of 0.80 eV, against a bar of 0.40 and 1.71 for predicting no change", "least_change_taken_as_resolved": "0.8 eV"}}, "failed": {"a barrier's change between two metals on one substrate": "an error of 0.44 eV, against a bar of 0.40 and 0.38 for predicting no change", "work of separation": "an error in a change of 1.04 J/m², against a bar of 0.45 and 0.54 for predicting no change"}}, "known_limit": "Against measurements of liquid metals on crystals with a gap, this method's works of separation did worse than predicting no change. They are those of ideal, clean faces, and can be many times the measured ones, above all on diamond, SiC and nitrides. Our DFT code often warns that a k-mesh, which is shifted off Γ, lacks the crystal's symmetry. For 107 bulk crystals with that warning, the HSE06 gaps were within 0.1 eV of VASP's. Its effect on the slabs is untested.", "warnings": ["AlGa₃N₄ is a small ordered cell, which stands for a crystal whose mixed atoms are usually disordered. Its gap and band edges may differ from a random one's by a few tenths of an eV.", "Nothing tests how far the two crystals would react in time, or whether this interface could be grown. Other faces, endings or oxygen contents can give very different values."], "substrate": {"formula": "AlGa3N4", "space_group": "Cm", "lattice_lengths_A": [11.642, 3.161, 5.475], "face": "(010)", "cells_in_the_ending": 1, "outer_planes_before_relaxing": "AlGa₃N₄, AlGa₃N₄ at 1.6 Å", "on_the_relaxed_bare_face": "each element's outermost atom lies at a depth of 0.0 Å for N, 0.2 Å for Ga and 0.3 Å for Al", "hse06_gap_eV": 3.73, "r2scan_rvv10_gap_without_spin_orbit_coupling_eV": 2.87, "spin_orbit_coupling_included": true, "bare_ionisation_energy_eV": 6.68, "bare_electron_affinity_eV": 2.95}, "film": {"formula": "NbIr", "space_group": "P4/mmm", "lattice_lengths_A": [2.853, 2.853, 3.857], "face": "(101)", "cells_in_the_ending": 1, "outer_planes_before_relaxing": "NbIr, NbIr at 2.3 Å", "on_the_relaxed_bare_face": "each element's outermost atom lies at a depth of 0.0 Å for Nb and 0.3 Å for Ir", "note": "The lattice lengths are the unstrained crystal's, and the bare levels the strained film's.", "bare_work_function_eV": 4.37}, "fit": "4 cells of NbIr(101) on 1 of AlGa₃N₄(010), with [1-1-1] along [001], in 56.3 Å² and 144 atoms; the film is strained by +5.0% and −2.1% in the plane and −1.0% along its normal", "values": {"electron_barrier_eV": 1.45, "hole_barrier_eV": 2.28, "work_of_separation_J_per_m2": 3.0, "shortest_distance_across_A": 1.98, "interface_dipole_eV": -0.03}, "standard_errors": {}, "definitions": {"electron_barrier_eV": "The substrate's conduction edge less the Fermi level.", "hole_barrier_eV": "The Fermi level less the substrate's valence edge.", "work_of_separation_J_per_m2": "The energy to part the interface into two relaxed slabs, with the film still strained.", "shortest_distance_across_A": "The shortest distance between an atom of the substrate and one of the film.", "interface_dipole_eV": "How far joining raises the film's levels against the substrate's, from where a common vacuum level puts them."}, "search": ["the learned potential PET-MAD, with D3's dispersion, relaxed 32 placings, and has a work of separation of 3.10 J/m² for this one", "AlGa₃N₄ ends, before relaxing and in one cell of its face, in AlGa₃N₄, AlGa₃N₄ at 1.6 Å", "NbIr ends, before relaxing and in one cell of its face, in NbIr, NbIr at 2.3 Å", "AlGa₃N₄'s indices are on its ordered cell's axes, and its (010) is the (11-20) face of its parent wurtzite", "NbIr's (101) is (111) on the fcc-like axes that are often used for it"], "other_endings": [], "bonding": "shortest distance across 1.98 Å (Nb–N, the film's atom first); contacts within 1.17 times their covalent radii and 0.7 Å of both atoms' shortest: Nb–N 5.3 per nm² at 1.98–2.69 Å, Ir–N 3.6 per nm² at 2.14–2.26 Å, Ir–Ga 5.3 per nm² at 2.48–2.93 Å, Ir–Al 3.6 per nm² at 2.56–2.70 Å, Nb–Ga 1.8 per nm² at 2.66 Å, Nb–Al 1.8 per nm² at 3.02 Å", "structure": {"cell_A": [[5.475, 0.0, 0.0], [0.001, 10.274, 0.0], [0.0, 0.0, 44.8]], "symbols": "Ga Ga Ga Al N N N N Ga Ga Ga Al N N N N Ga Ga Ga Al N N N N Ga Ga Ga Al N N N N Ga Ga Ga Al N N N N Ga Ga Ga Al N N N N Ga Ga Ga Al N N N N Ga Ga Ga Al N N N N Ga Ga Ga Al N N N N Ga Ga Ga Al N N N N Ga Ga Ga Al N N N N Ga Ga Ga Al N N N N Nb Ir Nb Ir Nb Ir Nb Ir Nb Ir Nb Ir Nb Ir Nb Ir Nb Ir Nb Ir Nb Ir Nb Ir Nb Ir Nb Ir Nb Ir Nb Ir Nb Ir Nb Ir Nb Ir Nb Ir Nb Ir Nb Ir Nb Ir Nb Ir", "substrate_atoms": 96, "positions_from_the_learned_potential_A": [[2.54, 5.03, 7.15], [1.08, 2.45, 7.17], [2.56, 10.17, 7.16], [1.09, 7.61, 7.19], [2.76, 3.22, 7.01], [0.88, 0.65, 6.91], [2.71, 8.36, 6.96], [0.9, 5.85, 6.95], [5.45, 0.0, 8.47], [3.67, 7.72, 8.48], [5.46, 5.15, 8.47], [3.66, 2.59, 8.51], [0.04, 8.32, 8.54], [3.65, 5.78, 8.52], [5.44, 3.2, 8.52], [3.65, 0.69, 8.51], [2.73, 5.14, 10.12], [0.92, 2.58, 10.13], [2.74, 0.01, 10.13], [0.92, 7.72, 10.13], [2.78, 3.17, 10.11], [0.9, 0.63, 10.09], [2.71, 8.34, 10.11], [0.91, 5.81, 10.1], [5.48, 10.27, 11.69], [3.65, 7.72, 11.69], [0.01, 5.16, 11.69], [3.65, 2.59, 11.69], [0.04, 8.31, 11.69], [3.65, 5.77, 11.69], [5.44, 3.21, 11.69], [3.66, 0.69, 11.69], [2.74, 5.14, 13.27], [0.91, 2.58, 13.27], [2.75, 0.02, 13.27], [0.92, 7.72, 13.27], [2.78, 3.17, 13.27], [0.91, 0.64, 13.27], [2.7, 8.34, 13.27], [0.92, 5.83, 13.27], [5.48, 10.27, 14.85], [3.65, 7.72, 14.85], [0.01, 5.16, 14.85], [3.65, 2.59, 14.85], [0.04, 8.31, 14.85], [3.65, 5.77, 14.85], [5.44, 3.21, 14.85], [3.66, 0.69, 14.85], [2.74, 5.14, 16.43], [0.91, 2.58, 16.43], [2.75, 0.02, 16.43], [0.92, 7.72, 16.43], [2.78, 3.17, 16.43], [0.91, 0.64, 16.43], [2.7, 8.34, 16.43], [0.92, 5.83, 16.43], [5.48, 10.27, 18.01], [3.65, 7.72, 18.01], [0.01, 5.16, 18.01], [3.65, 2.59, 18.01], [0.04, 8.31, 18.01], [3.65, 5.77, 18.01], [5.44, 3.21, 18.01], [3.66, 0.69, 18.01], [2.74, 5.14, 19.58], [0.93, 2.59, 19.59], [2.74, 0.02, 19.57], [0.91, 7.72, 19.57], [2.79, 3.18, 19.6], [0.92, 0.65, 19.59], [2.69, 8.35, 19.58], [0.92, 5.82, 19.6], [5.46, 0.0, 21.13], [3.62, 7.72, 21.14], [0.02, 5.15, 21.17], [3.69, 2.58, 21.16], [5.47, 8.32, 21.13], [3.66, 5.78, 21.16], [0.0, 3.2, 21.22], [3.66, 0.69, 21.16], [2.76, 5.15, 22.73], [0.99, 2.57, 22.79], [2.73, 0.02, 22.73], [0.83, 7.71, 22.69], [2.84, 3.21, 22.76], [0.93, 0.65, 22.72], [2.59, 8.35, 22.69], [0.95, 5.83, 22.74], [0.01, 10.25, 24.24], [3.38, 7.81, 24.33], [0.18, 5.23, 24.39], [3.84, 2.57, 24.21], [5.3, 8.3, 24.16], [3.7, 5.79, 24.26], [0.15, 3.24, 24.43], [3.72, 0.72, 24.21], [5.09, 8.55, 37.89], [2.38, 8.6, 37.74], [1.8, 7.29, 35.51], [0.42, 9.76, 35.7], [3.16, 6.26, 33.3], [1.79, 8.84, 33.3], [0.51, 7.92, 31.03], [3.25, 7.93, 31.03], [1.97, 6.93, 28.89], [0.72, 9.46, 28.76], [5.41, 8.3, 26.17], [2.45, 8.35, 26.64], [0.99, 0.84, 37.89], [3.75, 0.9, 37.74], [3.17, 9.86, 35.51], [1.79, 2.05, 35.7], [4.53, 8.83, 33.3], [3.16, 1.13, 33.3], [1.88, 0.22, 31.03], [4.61, 0.22, 31.03], [3.54, 9.64, 28.66], [1.97, 1.83, 28.77], [0.81, 0.7, 26.69], [3.3, 0.88, 26.3], [2.36, 3.41, 37.89], [5.12, 3.47, 37.74], [4.53, 2.15, 35.51], [3.16, 4.62, 35.7], [0.42, 1.13, 33.3], [4.53, 3.7, 33.3], [3.25, 2.79, 31.03], [0.51, 2.79, 31.03], [4.66, 1.83, 28.72], [3.19, 4.41, 28.62], [1.87, 3.25, 26.4], [4.7, 3.37, 26.48], [3.73, 5.98, 37.89], [1.01, 6.03, 37.74], [0.43, 4.72, 35.51], [4.53, 7.19, 35.7], [1.79, 3.7, 33.3], [0.42, 6.27, 33.3], [4.61, 5.36, 31.03], [1.88, 5.36, 31.03], [0.41, 4.27, 28.83], [4.62, 7.02, 28.61], [3.5, 5.79, 26.21], [0.89, 5.81, 26.69]], "relaxed_positions_A": [[2.54, 5.03, 7.15], [1.08, 2.45, 7.17], [2.56, 10.17, 7.16], [1.09, 7.61, 7.19], [2.76, 3.22, 7.01], [0.88, 0.65, 6.91], [2.71, 8.36, 6.96], [0.9, 5.85, 6.95], [5.45, 0.0, 8.47], [3.67, 7.72, 8.48], [5.46, 5.15, 8.47], [3.66, 2.59, 8.51], [0.04, 8.32, 8.54], [3.65, 5.78, 8.52], [5.44, 3.2, 8.52], [3.65, 0.69, 8.51], [2.73, 5.14, 10.12], [0.92, 2.58, 10.13], [2.74, 0.01, 10.13], [0.92, 7.72, 10.13], [2.78, 3.17, 10.11], [0.9, 0.63, 10.09], [2.71, 8.34, 10.11], [0.91, 5.81, 10.1], [5.48, 10.27, 11.69], [3.65, 7.72, 11.69], [0.01, 5.16, 11.69], [3.65, 2.59, 11.69], [0.04, 8.31, 11.69], [3.65, 5.77, 11.69], [5.44, 3.21, 11.69], [3.66, 0.69, 11.69], [2.74, 5.14, 13.27], [0.91, 2.58, 13.27], [2.75, 0.02, 13.27], [0.92, 7.72, 13.27], [2.78, 3.17, 13.27], [0.91, 0.64, 13.27], [2.7, 8.34, 13.27], [0.92, 5.83, 13.27], [5.48, 10.27, 14.85], [3.65, 7.72, 14.85], [0.01, 5.16, 14.85], [3.65, 2.59, 14.85], [0.04, 8.31, 14.85], [3.65, 5.77, 14.85], [5.44, 3.21, 14.85], [3.66, 0.69, 14.85], [2.74, 5.14, 16.43], [0.91, 2.58, 16.43], [2.75, 0.02, 16.43], [0.92, 7.72, 16.43], [2.78, 3.17, 16.43], [0.91, 0.64, 16.43], [2.7, 8.34, 16.43], [0.92, 5.83, 16.43], [5.48, 10.27, 18.01], [3.65, 7.72, 18.01], [0.01, 5.16, 18.01], [3.65, 2.59, 18.01], [0.04, 8.31, 18.01], [3.65, 5.77, 18.01], [5.44, 3.21, 18.01], [3.66, 0.69, 18.01], [2.74, 5.14, 19.59], [0.92, 2.58, 19.6], [2.74, 0.02, 19.58], [0.91, 7.72, 19.58], [2.79, 3.18, 19.59], [0.91, 0.64, 19.58], [2.69, 8.34, 19.58], [0.92, 5.82, 19.59], [5.46, 0.0, 21.15], [3.63, 7.72, 21.16], [0.02, 5.15, 21.18], [3.68, 2.58, 21.16], [5.48, 8.32, 21.13], [3.67, 5.78, 21.15], [0.0, 3.2, 21.21], [3.65, 0.68, 21.16], [2.77, 5.15, 22.74], [0.99, 2.57, 22.8], [2.73, 0.02, 22.75], [0.84, 7.72, 22.71], [2.83, 3.21, 22.74], [0.92, 0.65, 22.72], [2.61, 8.36, 22.7], [0.96, 5.83, 22.74], [0.0, 10.26, 24.28], [3.4, 7.81, 24.34], [0.19, 5.24, 24.4], [3.83, 2.59, 24.22], [5.31, 8.3, 24.17], [3.7, 5.8, 24.26], [0.14, 3.25, 24.42], [3.73, 0.75, 24.18], [5.1, 8.55, 37.91], [2.39, 8.6, 37.76], [1.8, 7.29, 35.52], [0.43, 9.76, 35.71], [3.17, 6.27, 33.31], [1.8, 8.84, 33.31], [0.52, 7.93, 31.04], [3.25, 7.93, 31.04], [1.93, 6.93, 28.91], [0.67, 9.49, 28.79], [5.46, 8.3, 26.2], [2.5, 8.33, 26.67], [1.0, 0.84, 37.91], [3.76, 0.9, 37.76], [3.17, 9.86, 35.52], [1.8, 2.05, 35.71], [4.54, 8.83, 33.31], [3.17, 1.13, 33.31], [1.88, 0.22, 31.04], [4.62, 0.22, 31.04], [3.49, 9.67, 28.68], [1.95, 1.87, 28.8], [0.84, 0.69, 26.7], [3.3, 0.91, 26.28], [2.36, 3.41, 37.91], [5.13, 3.47, 37.76], [4.54, 2.15, 35.52], [3.17, 4.62, 35.71], [0.43, 1.13, 33.31], [4.54, 3.7, 33.31], [3.25, 2.79, 31.04], [0.52, 2.79, 31.04], [4.64, 1.85, 28.72], [3.14, 4.45, 28.63], [1.9, 3.21, 26.46], [4.71, 3.41, 26.49], [3.73, 5.98, 37.91], [1.02, 6.04, 37.76], [0.43, 4.72, 35.52], [4.54, 7.19, 35.71], [1.8, 3.7, 33.31], [0.43, 6.27, 33.31], [4.62, 5.36, 31.04], [1.88, 5.36, 31.04], [0.35, 4.28, 28.85], [4.6, 7.04, 28.62], [3.52, 5.78, 26.24], [0.91, 5.79, 26.72]], "largest_force_eV_per_A": 0.048}, "run_times": ["structure search with the learned potential PET-MAD and D3 (144 atoms): 355 s on 16 vCPUs (AMD EPYC).", "r²SCAN+rVV10 potentials and edges of a bulk crystal in our DFT code (8 atoms): 8 s on 16 vCPUs (Intel Xeon).", "HSE06 band edges of a bulk crystal in our DFT code (8 atoms): 14 s on 16 vCPUs (Intel Xeon).", "r²SCAN+rVV10 relaxation of a slab in our DFT code, 3 runs (48 to 144 atoms): 61 to 402 s each on 16 vCPUs (AMD EPYC).", "r²SCAN+rVV10 single point of a slab in our DFT code (144 atoms): 255 s on 60 vCPUs (Intel Xeon).", "r²SCAN+rVV10 single point of a slab in our DFT code, 2 runs (48 to 96 atoms): 90 to 99 s each on 16 vCPUs (AMD EPYC)."]}